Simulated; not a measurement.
{"material": "Pmmn Cu₃Al(100) on R-3m CsICl₂(11-20)", "family": "metals on semiconductors and insulators", "design": {"substrate": "CsICl2", "film": "Cu3Al", "fit": 1}, "method": "One abrupt interface between two stoichiometric slabs in vacuum, at 0 K, with the film strained to the substrate. Indices are on the axes of each space group's standard setting. Each crystal was relaxed beforehand in r²SCAN+rVV10 in VASP. The learned potential PET-MAD ranked its faces and endings, and with D3 chose the arrangement, and but for magnetic metals and some other magnets set the film's thinning and inner displacements and each slab's far face, which DFT holds as they are. r²SCAN+rVV10 in our DFT code (PAW, 480 eV, dipole correction) relaxed up to 6 Å on each side of the interface, and the same atoms of each slab alone, for up to three pairs of endings. The values are those of the pair with the highest work of separation less the cost of its two cuts, which is the potential's less what the bare slabs gain in DFT. Band edges are those of the unstrained bulk crystals in HSE06, plus any spin–orbit shift from r²SCAN in VASP, lined up by the atoms' potentials in each slab's middle, and followed to the interface along any field there.", "check_against_measurements": {"summary": "The barriers were compared with published measurements on 249 pairs, whatever face was measured and with a pair's two barriers related by its measured gap, and were 0.45 eV off for electrons and 0.53 for holes (root mean square), with the largest misses on wide gaps. Their differences between two substrates under one metal beat predicting none, though for electrons only narrowly without the gaps of over 5 eV, but those between two metals on one substrate didn't: they were 0.44 eV off against 0.38, though 70% of those measured at 0.2 eV or more had the right sign. The works were compared with those of 62 pairs, mostly from liquid drops on ceramics or glass and then raised by 28% (the median by which the solid metals' calculated surface energies exceed their liquids' measured surface tensions), and were 0.76 J/m² too high on average, most of all on nitrides, SiC and diamond, and their differences were worse than predicting none (1.04 against 0.54 J/m²). The dipole is unchecked. Where two metals' barriers were calculated to differ by 0.65 eV or more, the measured difference was typically a third of that, so a ranking of metals is the calculation's, and may not hold in real contacts. The 25 electron barriers that were calculated at 0.6 eV or less, with 1.5 eV or more for holes, were 0.5 eV too low on average. About a fifth of the library was added after this comparison: most of its magnets, ordered alloys and semimetals, every crystal of over 24 atoms, and those with Pr, Nd or a noble gas. Eleven electron barriers with those metals, seven of them Cr's, were then 0.77 eV off, or 0.43 without Cr on BN, which was 2.2 eV too low. Three more were stopped unfinished.", "properties": {"electron barrier": {"bar": "missed, with an error in a change of substrate of 0.63 eV, against a bar of 0.40 and 1.31 for predicting no change", "least_change_taken_as_resolved": "0.65 eV"}, "hole barrier": {"bar": "missed, with an error in a change of substrate of 0.80 eV, against a bar of 0.40 and 1.71 for predicting no change", "least_change_taken_as_resolved": "0.8 eV"}}, "failed": {"a barrier's change between two metals on one substrate": "an error of 0.44 eV, against a bar of 0.40 and 0.38 for predicting no change", "work of separation": "an error in a change of 1.04 J/m², against a bar of 0.45 and 0.54 for predicting no change"}}, "known_limit": "Against measurements of liquid metals on crystals with a gap, this method's works of separation did worse than predicting no change. They are those of ideal, clean faces, and can be many times the measured ones, above all on diamond, SiC and nitrides.", "warnings": ["Nothing tests how far the two crystals would react in time, or whether this interface could be grown. Other faces, endings or oxygen contents can give very different values."], "caution": "Some of these results are doubtful; see the notes after them.", "substrate": {"formula": "CsICl2", "space_group": "R-3m", "lattice_lengths_A": [6.236, 6.236, 12.248], "face": "(11-20)", "cells_in_the_ending": 1, "outer_planes_before_relaxing": "CsICl₂, CsICl₂ at 3.1 Å", "on_the_relaxed_bare_face": "each element's outermost atom lies at a depth of 0.0 Å for I, 0.0 Å for Cl and 0.4 Å for Cs", "hse06_gap_eV": 3.21, "r2scan_rvv10_gap_without_spin_orbit_coupling_eV": 2.47, "spin_orbit_coupling_included": true, "bare_ionisation_energy_eV": 6.57, "bare_electron_affinity_eV": 3.37}, "film": {"formula": "Cu3Al", "space_group": "Pmmn", "lattice_lengths_A": [4.175, 5.096, 4.498], "face": "(100)", "cells_in_the_ending": 1, "outer_planes_before_relaxing": "Cu₃Al, Cu₃Al at 2.1 Å", "on_the_relaxed_bare_face": "each element's outermost atom lies at a depth of 0.0 Å for Al and 0.1 Å for Cu", "note": "The lattice lengths are the unstrained crystal's, and the bare levels the strained film's.", "bare_work_function_eV": 4.98}, "fit": "4 cells of Cu₃Al(100) on 2 of CsICl₂(11-20), with [001] along [1-102], in 88.2 Å² and 144 atoms; the film is strained by −0.7% and −3.1% in the plane and +1.0% along its normal", "values": {"electron_barrier_eV": 1.53, "hole_barrier_eV": 1.68, "work_of_separation_J_per_m2": 1.16, "shortest_distance_across_A": 2.23, "interface_dipole_eV": 0.08}, "standard_errors": {}, "definitions": {"electron_barrier_eV": "The substrate's conduction edge less the Fermi level.", "hole_barrier_eV": "The Fermi level less the substrate's valence edge.", "work_of_separation_J_per_m2": "The energy to part the interface into two relaxed slabs, with the film still strained.", "shortest_distance_across_A": "The shortest distance between an atom of the substrate and one of the film.", "interface_dipole_eV": "How far joining raises the film's levels against the substrate's, from where a common vacuum level puts them."}, "search": ["the learned potential PET-MAD, with D3's dispersion, relaxed 32 placings, and has a work of separation of 1.46 J/m² for this one", "CsICl₂ ends, before relaxing and in one cell of its face, in CsICl₂, CsICl₂ at 3.1 Å", "Cu₃Al ends, before relaxing and in one cell of its face, in Cu₃Al, Cu₃Al at 2.1 Å"], "other_endings": [], "bonding": "shortest distance across 2.23 Å (Al–Cl, the film's atom first); contacts within 1.17 times their covalent radii and 0.7 Å of both atoms' shortest: Al–Cl 2.3 per nm² at 2.23–2.39 Å, Cu–Cl 7.9 per nm² at 2.34–2.56 Å, Cu–I 5.7 per nm² at 2.66–2.97 Å, Al–I 1.1 per nm² at 2.78 Å, Al–Cs 1.1 per nm² at 3.81 Å", "structure": {"cell_A": [[3.743, 8.101, 0.0], [-7.144, 8.101, 0.0], [0.0, 0.0, 43.2]], "symbols": "Cs I Cl Cl Cs I Cl Cl Cs I Cl Cl Cs I Cl Cl Cs I Cl Cl Cs I Cl Cl Cs I Cl Cl Cs I Cl Cl Cs I Cl Cl Cs I Cl Cl Cs I Cl Cl Cs I Cl Cl Cu Cu Cu Al Cu Cu Cu Al Cu Cu Cu Al Cu Cu Cu Al Cu Cu Cu Al Cu Cu Cu Al Cu Cu Cu Al Cu Cu Cu Al Cu Cu Cu Al Cu Cu Cu Al Cu Cu Cu Al Cu Cu Cu Al Cu Cu Cu Al Cu Cu Cu Al Cu Cu Cu Al Cu Cu Cu Al Cu Cu Cu Al Cu Cu Cu Al Cu Cu Cu Al Cu Cu Cu Al Cu Cu Cu Al Cu Cu Cu Al Cu Cu Cu Al Cu Cu Cu Al", "substrate_atoms": 48, "positions_from_the_learned_potential_A": [[1.87, 4.05, 7.07], [1.01, 8.1, 6.72], [-2.6, 9.89, 6.76], [-0.82, 6.3, 6.77], [3.73, 8.1, 9.95], [-2.56, 12.15, 10.05], [1.04, 5.76, 10.04], [-4.46, 10.44, 10.05], [-5.27, 12.15, 13.16], [1.02, 8.1, 13.16], [-2.51, 9.79, 13.16], [-0.89, 6.41, 13.16], [-3.4, 16.2, 16.28], [-2.55, 12.15, 16.28], [1.06, 5.74, 16.28], [-4.47, 10.46, 16.28], [1.82, 4.06, 19.18], [1.03, 8.13, 19.53], [-2.64, 9.97, 19.49], [-0.84, 6.37, 19.51], [3.58, 7.76, 22.36], [-2.3, 12.12, 23.6], [0.8, 6.65, 23.91], [-4.35, 8.07, 24.02], [0.17, 12.15, 7.07], [-4.43, 8.1, 6.72], [-0.9, 1.79, 6.76], [-2.52, 14.4, 6.77], [-1.71, 8.1, 9.95], [-0.86, 4.05, 10.05], [-4.4, 5.76, 10.04], [0.99, 10.44, 10.05], [0.17, 12.15, 13.16], [-4.42, 8.1, 13.16], [-0.81, 1.69, 13.16], [-2.59, 14.51, 13.16], [-1.7, 8.1, 16.28], [-0.85, 4.05, 16.28], [-4.38, 5.74, 16.28], [0.98, 10.46, 16.28], [-3.53, 4.08, 19.22], [-4.44, 8.12, 19.53], [-0.85, 1.81, 19.69], [-2.5, 14.38, 19.53], [-1.6, 8.35, 22.24], [0.68, 3.15, 23.55], [-2.46, 5.3, 23.41], [0.88, 10.0, 24.0], [-1.83, 6.95, 36.37], [2.49, 7.45, 36.38], [0.24, 8.47, 36.37], [0.43, 5.94, 36.48], [1.68, 8.71, 34.27], [1.86, 6.17, 34.28], [-0.38, 7.18, 34.28], [-0.58, 9.71, 34.28], [-1.83, 6.96, 32.18], [2.49, 7.46, 32.19], [0.23, 8.48, 32.18], [0.43, 5.95, 32.18], [1.67, 8.69, 30.11], [1.86, 6.16, 30.11], [-0.38, 7.18, 30.08], [-0.58, 9.71, 30.08], [-1.83, 6.95, 27.92], [2.47, 7.45, 28.06], [0.23, 8.47, 27.97], [0.42, 5.95, 28.03], [1.71, 8.69, 25.94], [1.88, 6.17, 25.91], [-0.4, 7.13, 25.88], [-0.61, 9.65, 25.91], [0.05, 11.0, 36.37], [0.62, 3.4, 36.38], [-1.63, 4.42, 36.37], [-1.44, 1.89, 36.48], [-0.19, 4.66, 34.27], [-0.01, 2.12, 34.28], [-2.25, 3.13, 34.28], [-2.45, 5.66, 34.28], [0.04, 11.01, 32.18], [0.62, 3.41, 32.19], [-1.64, 4.43, 32.18], [-1.44, 1.9, 32.18], [-0.21, 4.64, 30.09], [-0.0, 2.12, 30.11], [-2.26, 3.13, 30.08], [-2.45, 5.66, 30.05], [0.02, 10.99, 27.97], [0.63, 3.4, 28.03], [-1.65, 4.41, 27.95], [-1.44, 1.89, 28.02], [-0.19, 4.61, 25.98], [0.01, 2.08, 25.94], [-2.27, 3.12, 25.95], [-2.44, 5.63, 25.64], [-6.33, 8.97, 36.37], [-2.02, 9.48, 36.38], [-4.27, 10.5, 36.37], [-4.08, 7.96, 36.48], [-2.83, 10.73, 34.27], [-2.65, 8.2, 34.28], [-4.89, 9.2, 34.28], [-5.09, 11.74, 34.28], [-6.34, 8.99, 32.18], [-2.02, 9.49, 32.19], [-4.28, 10.51, 32.18], [-4.08, 7.98, 32.18], [-2.83, 10.72, 30.11], [-2.63, 8.19, 30.1], [-4.88, 9.21, 30.11], [-5.08, 11.74, 30.08], [-6.32, 8.99, 28.04], [-2.04, 9.49, 28.02], [-4.27, 10.51, 27.98], [-4.07, 7.97, 28.07], [-2.8, 10.73, 25.91], [-2.62, 8.19, 25.89], [-4.87, 9.22, 25.99], [-5.05, 11.74, 25.92], [-4.46, 13.02, 36.37], [-3.89, 5.43, 36.38], [-2.4, 14.55, 36.37], [-2.21, 12.01, 36.48], [-4.7, 6.68, 34.27], [-0.78, 12.25, 34.28], [-3.02, 13.25, 34.28], [-3.22, 15.79, 34.28], [-4.46, 13.04, 32.18], [-3.89, 5.44, 32.19], [-2.41, 14.56, 32.18], [-2.21, 12.03, 32.18], [-4.7, 6.66, 30.11], [-0.76, 12.25, 30.08], [-3.03, 13.26, 30.11], [-3.21, 15.79, 30.1], [-4.47, 13.06, 27.97], [-3.88, 5.43, 27.93], [-2.39, 14.54, 28.03], [-2.22, 12.03, 28.06], [-4.69, 6.69, 25.96], [-0.8, 12.26, 25.94], [-3.03, 13.29, 25.9], [-3.23, 15.78, 26.05]], "relaxed_positions_A": [[1.87, 4.05, 7.07], [1.01, 8.1, 6.72], [-2.6, 9.89, 6.76], [-0.82, 6.3, 6.77], [3.73, 8.1, 9.95], [-2.56, 12.15, 10.05], [1.04, 5.76, 10.04], [-4.46, 10.44, 10.05], [-5.27, 12.15, 13.16], [1.02, 8.1, 13.16], [-2.51, 9.79, 13.16], [-0.89, 6.41, 13.16], [-3.4, 16.2, 16.28], [-2.55, 12.15, 16.28], [1.06, 5.74, 16.28], [-4.47, 10.46, 16.28], [1.85, 3.86, 19.27], [1.03, 8.13, 19.44], [-2.34, 10.21, 19.46], [-0.75, 6.29, 19.43], [3.6, 7.72, 22.19], [-2.34, 12.09, 23.55], [0.79, 6.65, 23.81], [-4.37, 8.04, 23.96], [0.17, 12.15, 7.07], [-4.43, 8.1, 6.72], [-0.9, 1.79, 6.76], [-2.52, 14.4, 6.77], [-1.71, 8.1, 9.95], [-0.86, 4.05, 10.05], [-4.4, 5.76, 10.04], [0.99, 10.44, 10.05], [0.17, 12.15, 13.16], [-4.42, 8.1, 13.16], [-0.81, 1.69, 13.16], [-2.59, 14.51, 13.16], [-1.7, 8.1, 16.28], [-0.85, 4.05, 16.28], [-4.38, 5.74, 16.28], [0.98, 10.46, 16.28], [-3.57, 4.29, 19.39], [-4.47, 8.13, 19.56], [-0.95, 1.87, 19.63], [-2.8, 14.09, 19.55], [-1.65, 8.37, 22.05], [0.68, 3.13, 23.49], [-2.49, 5.29, 23.23], [0.83, 9.96, 23.93], [-1.81, 6.93, 36.35], [2.51, 7.43, 36.35], [0.26, 8.45, 36.35], [0.45, 5.91, 36.46], [1.7, 8.69, 34.25], [1.88, 6.15, 34.25], [-0.36, 7.16, 34.25], [-0.56, 9.69, 34.26], [-1.81, 6.94, 32.16], [2.51, 7.44, 32.16], [0.25, 8.46, 32.16], [0.45, 5.93, 32.16], [1.66, 8.67, 30.07], [1.86, 6.15, 30.07], [-0.38, 7.17, 30.03], [-0.57, 9.71, 30.03], [-1.83, 6.92, 27.85], [2.47, 7.43, 28.01], [0.23, 8.45, 27.9], [0.42, 5.92, 27.98], [1.71, 8.68, 25.88], [1.86, 6.16, 25.83], [-0.42, 7.11, 25.8], [-0.61, 9.64, 25.8], [0.07, 10.98, 36.35], [0.64, 3.38, 36.35], [-1.61, 4.4, 36.35], [-1.42, 1.86, 36.46], [-0.17, 4.63, 34.25], [0.01, 2.1, 34.25], [-2.23, 3.11, 34.25], [-2.43, 5.64, 34.26], [0.06, 10.99, 32.16], [0.63, 3.39, 32.16], [-1.62, 4.41, 32.16], [-1.42, 1.88, 32.16], [-0.21, 4.62, 30.06], [-0.0, 2.11, 30.07], [-2.26, 3.12, 30.04], [-2.44, 5.66, 30.01], [0.03, 10.97, 27.9], [0.63, 3.38, 27.97], [-1.64, 4.4, 27.92], [-1.43, 1.86, 27.98], [-0.22, 4.59, 25.92], [-0.0, 2.07, 25.88], [-2.27, 3.13, 25.91], [-2.46, 5.61, 25.44], [-6.31, 8.95, 36.35], [-2.0, 9.46, 36.35], [-4.25, 10.48, 36.35], [-4.06, 7.94, 36.46], [-2.81, 10.71, 34.25], [-2.63, 8.18, 34.25], [-4.87, 9.18, 34.25], [-5.07, 11.71, 34.26], [-6.32, 8.97, 32.16], [-2.0, 9.47, 32.16], [-4.26, 10.48, 32.16], [-4.06, 7.96, 32.16], [-2.84, 10.7, 30.07], [-2.63, 8.18, 30.06], [-4.88, 9.2, 30.06], [-5.08, 11.73, 30.04], [-6.31, 8.97, 27.99], [-2.03, 9.47, 27.95], [-4.26, 10.5, 27.93], [-4.07, 7.94, 28.02], [-2.81, 10.72, 25.85], [-2.62, 8.18, 25.84], [-4.87, 9.21, 25.93], [-5.06, 11.74, 25.84], [-4.44, 13.0, 36.35], [-3.87, 5.41, 36.35], [-2.38, 14.53, 36.35], [-2.19, 11.99, 36.46], [-4.68, 6.66, 34.25], [-0.76, 12.23, 34.25], [-3.0, 13.23, 34.25], [-3.2, 15.77, 34.26], [-4.44, 13.02, 32.16], [-3.87, 5.42, 32.16], [-2.39, 14.54, 32.16], [-2.19, 12.01, 32.16], [-4.7, 6.64, 30.07], [-0.76, 12.24, 30.03], [-3.02, 13.25, 30.07], [-3.21, 15.78, 30.06], [-4.46, 13.05, 27.91], [-3.86, 5.41, 27.87], [-2.39, 14.53, 27.97], [-2.22, 12.01, 28.0], [-4.69, 6.66, 25.9], [-0.8, 12.25, 25.87], [-3.03, 13.29, 25.83], [-3.24, 15.77, 25.98]], "largest_force_eV_per_A": 0.05}, "notes_on_the_results": {"warnings": ["The joined cell has rearranged, moving an atom of Cl in CsICl₂ by 2.8 Å, and another search could end elsewhere.", "The crystals have begun to react or mix, and the values include that. These atoms have lost at least half of their shortest bonds to their own crystal, and are bonded to the other: 2 I of CsICl₂ (from Cl to Cu), 2 Cl of CsICl₂ (from I to Cu) and 2 Cl of CsICl₂ (from I to Al)."]}, "run_times": ["structure search with the learned potential PET-MAD and D3 (144 atoms): 407 s on 16 vCPUs (AMD EPYC).", "r²SCAN+rVV10 potentials and edges of a bulk crystal in our DFT code (4 atoms): 6 s on 16 vCPUs (Intel Xeon).", "HSE06 band edges of a bulk crystal in our DFT code (4 atoms): 6 s on 16 vCPUs (AMD EPYC).", "r²SCAN+rVV10 relaxation of a slab in our DFT code, 3 runs (48 to 144 atoms): 27 to 769 s each on 16 vCPUs (AMD EPYC).", "r²SCAN+rVV10 single point of a slab in our DFT code, 3 runs (48 to 144 atoms): 38 to 430 s each on 16 vCPUs (AMD EPYC)."]}